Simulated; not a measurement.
{"material": "P6₃mc PbI₂(0001) [4H polytype] on F-43m GaP(111)B", "family": "junctions of semiconductors and insulators", "design": {"substrate": "GaP", "film": "PbI2", "fit": 1}, "method": "One abrupt interface between two stoichiometric slabs in vacuum, at 0 K, with the film strained to the substrate. Indices are on the axes of each space group's standard setting. Each crystal was relaxed beforehand in r²SCAN+rVV10 in VASP. The learned potential PET-MAD ranked its faces and endings, and with D3 chose the arrangement, and but for magnetic metals and some other magnets set the film's thinning and inner displacements and each slab's far face, which DFT holds as they are. r²SCAN+rVV10 in our DFT code (PAW, 480 eV, dipole correction) relaxed up to 6 Å on each side of the interface, and the same atoms of each slab alone, for up to three pairs of endings. The values are those of the pair with the highest work of separation less the cost of its two cuts, which is the potential's less what the bare slabs gain in DFT. Band edges are those of the unstrained bulk crystals in HSE06, plus any spin–orbit shift, lined up by the atoms' potentials in each slab's middle, and followed to the interface along any field there. The spin–orbit shifts of PbI₂ are HSE06's own, on that build. They're how far the whole zone's edges move, against the mean potential, when the coupling is turned on. The spin–orbit shifts of GaP are from r²SCAN in VASP.", "check_against_measurements": {"summary": "The valence offsets were compared with published measurements on 103 pairs, whatever face was measured, and the conduction offsets on 40, many of them derived from measured gaps. They were 0.91 and 0.93 eV off (root mean square). Half of the valence offsets were within 0.38 eV, but 19 missed by over 1 eV, and the worst by 3.9 eV. Sorted afterwards, those with a face that is said to be made neutral by a partly filled plane, or with a warning of a field, did no better than predicting no change, and those with a gap of over 6 eV were about 1.2 eV off. The work and the dipole are unchecked. About a fifth of the library was added after this comparison: most of its magnets, ordered alloys and semimetals, every crystal of over 24 atoms, and those with Pr, Nd or a noble gas.", "properties": {"valence offset": {"bar": "missed, with a mean error in a change of 0.92 eV, against a bar of 0.35 and 1.76 for predicting no change", "least_change_taken_as_resolved": "0.95 eV"}, "conduction offset": {"bar": "missed, with a mean error in a change of 0.70 eV, against a bar of 0.35 and 1.42 for predicting no change", "least_change_taken_as_resolved": "0.95 eV"}}}, "known_limit": "Our DFT code often warns that a k-mesh, which is shifted off Γ, lacks the crystal's symmetry. For 107 bulk crystals with that warning, the HSE06 gaps were within 0.1 eV of VASP's. Its effect on the slabs is untested.", "warnings": ["Nothing tests how far the two crystals would react in time, or whether this interface could be grown. Other faces, endings or oxygen contents can give very different values."], "caution": "Some of these results are doubtful; see the notes after them.", "substrate": {"formula": "GaP", "space_group": "F-43m", "lattice_lengths_A": [5.434, 5.434, 5.434], "face": "(111)B", "cells_in_the_ending": 4, "outer_planes_before_relaxing": "Ga, P₄ at 2.4 Å", "on_the_relaxed_bare_face": "each element's outermost atom lies at a depth of 0.0 Å for Ga and 0.9 Å for P", "hse06_gap_eV": 2.21, "r2scan_rvv10_gap_without_spin_orbit_coupling_eV": 1.79, "spin_orbit_coupling_included": true, "bare_ionisation_energy_eV": 5.19, "bare_electron_affinity_eV": 2.98}, "film": {"formula": "PbI2", "space_group": "P6_3mc", "lattice_lengths_A": [4.57, 4.57, 14.122], "face": "(0001)", "cells_in_the_ending": 1, "outer_planes_before_relaxing": "I, Pb at 1.9 Å", "on_the_relaxed_bare_face": "each element's outermost atom lies at a depth of 0.0 Å for I and 2.0 Å for Pb", "note": "The lattice lengths are the unstrained crystal's, and the bare levels the strained film's.", "hse06_gap_eV": 2.05, "r2scan_rvv10_gap_without_spin_orbit_coupling_eV": 2.59, "spin_orbit_coupling_included": true, "bare_ionisation_energy_eV": 6.42, "bare_electron_affinity_eV": 4.37}, "fit": "3 cells of PbI₂(0001) on 4 of GaP(111)B, with [01-10] along [10-1], in 51.2 Å² and 100 atoms; the film is strained by −2.9% and −2.9% in the plane and +3.0% along its normal", "values": {"valence_offset_eV": -2.08, "conduction_offset_eV": -2.24, "work_of_separation_J_per_m2": 0.24, "shortest_distance_across_A": 2.87, "interface_dipole_eV": -0.84, "alignment": "a broken gap (type III), with the lower conduction edge in PbI₂ and the higher valence edge in GaP"}, "standard_errors": {}, "definitions": {"valence_offset_eV": "The film's valence edge less the substrate's.", "conduction_offset_eV": "The film's conduction edge less the substrate's.", "work_of_separation_J_per_m2": "The energy to part the interface into two relaxed slabs, with the film still strained.", "shortest_distance_across_A": "The shortest distance between an atom of the substrate and one of the film.", "interface_dipole_eV": "How far joining raises the film's levels against the substrate's, from where a common vacuum level puts them."}, "search": ["the learned potential PET-MAD, with D3's dispersion, relaxed 32 placings of 2 pairs of endings, and has a work of separation of 0.27 J/m² for this one", "GaP(111)B is made neutral by a partly filled outer plane, and ends, before relaxing and in 4 cells of its face, in Ga, P₄ at 2.4 Å", "PbI₂ ends, before relaxing and in one cell of its face, in I, Pb at 1.9 Å", "this PbI₂ is the 4H polytype, with four planes of anions to a repeat"], "other_endings": ["in the same DFT with GaP ending in P₃, Ga₄ at 0.8 Å, which ranks 0.15 J/m² behind: valence offset −0.18 eV, conduction offset −0.33 eV, dipole −0.25 eV and work of separation 0.22 J/m², with a bare ionisation energy of 6.50 eV for GaP and I–P nearest across (its joined cell's furthest atom, of Ga, moved 0.48 Å; less sure, for states deep in a bare slab's gap)"], "bonding": "shortest distance across 2.87 Å (I–Ga, the film's atom first); contacts within 1.17 times their covalent radii and 0.7 Å of both atoms' shortest: I–Ga 2.0 per nm² at 2.87 Å", "structure": {"cell_A": [[7.685, 0.0, 0.0], [-3.843, 6.656, 0.0], [0.0, 0.0, 67.2]], "symbols": "Ga Ga Ga P P P P Ga Ga Ga Ga P P P P Ga Ga Ga Ga P P P P Ga Ga Ga Ga P P P P Ga Ga Ga Ga P P P P Ga Ga Ga Ga P P P P Ga Ga Ga Ga P P P P Ga Ga Ga Ga P P P P Ga I Pb I I Pb I I Pb I I Pb I I Pb I I Pb I I Pb I I Pb I I Pb I I Pb I I Pb I I Pb I", "substrate_atoms": 64, "positions_from_the_learned_potential_A": [[0.14, 4.36, 7.7], [1.92, 1.27, 7.7], [3.71, 4.36, 7.7], [4.05, 2.1, 7.8], [1.92, 5.79, 7.8], [-0.21, 2.1, 7.8], [-1.92, 5.55, 7.87], [1.92, 5.56, 10.19], [3.85, 2.22, 10.19], [-1.92, 5.55, 10.28], [-0.01, 2.22, 10.19], [5.77, 3.32, 11.02], [7.68, 0.01, 11.02], [1.92, 3.33, 11.0], [3.85, 0.01, 11.02], [-0.0, 0.0, 13.36], [-1.92, 3.33, 13.36], [3.84, 0.0, 13.36], [1.92, 3.33, 13.36], [0.0, 4.44, 14.14], [1.92, 1.11, 14.14], [3.84, 4.44, 14.14], [5.76, 1.11, 14.14], [1.92, 1.11, 16.5], [-0.0, 4.44, 16.5], [5.76, 1.11, 16.5], [3.84, 4.44, 16.5], [1.92, 5.55, 17.28], [3.84, 2.22, 17.28], [-1.92, 5.55, 17.28], [0.0, 2.22, 17.28], [3.84, 2.22, 19.63], [1.92, 5.55, 19.63], [-0.0, 2.22, 19.63], [-1.92, 5.55, 19.63], [-0.0, 0.0, 20.42], [-1.92, 3.33, 20.42], [3.84, 0.0, 20.42], [1.92, 3.33, 20.42], [-1.92, 3.33, 22.77], [-0.0, 0.0, 22.77], [1.92, 3.33, 22.77], [3.84, 0.0, 22.77], [1.92, 1.11, 23.56], [-0.0, 4.44, 23.56], [5.76, 1.11, 23.56], [3.84, 4.44, 23.56], [-0.0, 4.44, 25.91], [1.95, 1.13, 25.93], [3.84, 4.4, 25.93], [5.73, 1.13, 25.93], [3.84, 2.22, 26.91], [1.92, 5.55, 26.61], [-0.0, 2.21, 26.62], [-1.93, 5.55, 26.62], [2.03, 5.61, 28.94], [3.84, 2.22, 29.49], [-2.05, 5.61, 28.94], [-0.0, 2.08, 28.94], [-1.8, 3.4, 29.85], [3.83, 6.65, 29.96], [1.79, 3.4, 29.85], [-0.01, 6.51, 29.84], [-0.01, 4.44, 31.03], [2.55, 0.12, 59.5], [1.27, 2.34, 57.55], [3.83, 2.33, 55.6], [1.27, 2.34, 52.24], [2.55, 0.12, 50.29], [3.83, 2.34, 48.33], [2.56, 0.12, 44.97], [1.27, 2.34, 43.01], [3.84, 2.34, 41.06], [1.28, 2.32, 37.73], [2.51, 0.17, 35.8], [3.84, 2.31, 33.8], [-1.29, 2.34, 59.5], [-2.57, 4.56, 57.55], [-0.01, 4.55, 55.6], [-2.57, 4.56, 52.24], [-1.29, 2.34, 50.29], [-0.01, 4.56, 48.33], [-1.29, 2.34, 44.97], [-2.57, 4.56, 43.01], [-0.01, 4.56, 41.06], [-2.56, 4.54, 37.73], [6.36, 2.24, 35.81], [-0.0, 4.52, 33.84], [2.55, 4.56, 59.5], [5.12, 0.12, 57.55], [-0.01, 0.11, 55.6], [5.11, 0.12, 52.24], [2.55, 4.56, 50.29], [-0.01, 0.12, 48.33], [2.56, 4.56, 44.97], [5.11, 0.12, 43.01], [-0.01, 0.12, 41.06], [5.12, 0.09, 37.73], [2.64, 4.54, 35.8], [-0.01, 0.1, 33.82]], "relaxed_positions_A": [[0.14, 4.36, 7.7], [1.92, 1.27, 7.7], [3.71, 4.36, 7.7], [4.05, 2.1, 7.8], [1.92, 5.79, 7.8], [-0.21, 2.1, 7.8], [-1.92, 5.55, 7.87], [1.92, 5.56, 10.19], [3.85, 2.22, 10.19], [-1.92, 5.55, 10.28], [-0.01, 2.22, 10.19], [5.77, 3.32, 11.02], [7.68, 0.01, 11.02], [1.92, 3.33, 11.0], [3.85, 0.01, 11.02], [0.0, 0.0, 13.36], [-1.92, 3.33, 13.36], [3.84, 0.0, 13.36], [1.92, 3.33, 13.36], [0.0, 4.44, 14.14], [1.92, 1.11, 14.14], [3.84, 4.44, 14.14], [5.76, 1.11, 14.14], [1.92, 1.11, 16.5], [0.0, 4.44, 16.5], [5.76, 1.11, 16.5], [3.84, 4.44, 16.5], [1.92, 5.55, 17.28], [3.84, 2.22, 17.28], [-1.92, 5.55, 17.28], [0.0, 2.22, 17.28], [3.84, 2.22, 19.63], [1.92, 5.55, 19.63], [0.0, 2.22, 19.63], [-1.92, 5.55, 19.63], [0.0, 0.0, 20.42], [-1.92, 3.33, 20.42], [3.84, 0.0, 20.42], [1.92, 3.33, 20.42], [-1.92, 3.33, 22.77], [0.0, 0.0, 22.77], [1.92, 3.33, 22.77], [3.84, 0.0, 22.77], [1.92, 1.11, 23.56], [0.0, 4.44, 23.56], [5.76, 1.11, 23.56], [3.84, 4.44, 23.56], [-0.0, 4.44, 25.9], [1.95, 1.12, 25.92], [3.84, 4.41, 25.92], [5.74, 1.12, 25.92], [3.84, 2.22, 26.88], [1.93, 5.55, 26.63], [-0.0, 2.21, 26.63], [-1.93, 5.55, 26.63], [2.04, 5.61, 28.95], [3.84, 2.22, 29.4], [-2.04, 5.61, 28.95], [-0.0, 2.08, 28.96], [-1.81, 3.39, 29.84], [3.84, 6.65, 30.0], [1.8, 3.39, 29.84], [-0.0, 6.53, 29.84], [-0.0, 4.44, 31.0], [2.56, 0.1, 59.5], [1.28, 2.32, 57.55], [3.83, 2.32, 55.6], [1.27, 2.32, 52.24], [2.56, 0.11, 50.29], [3.84, 2.32, 48.33], [2.56, 0.11, 44.97], [1.27, 2.33, 43.01], [3.84, 2.32, 41.06], [1.27, 2.34, 37.72], [2.5, 0.18, 35.76], [3.84, 2.32, 33.77], [-1.29, 2.32, 59.5], [-2.57, 4.54, 57.55], [-0.01, 4.54, 55.6], [-2.57, 4.54, 52.24], [-1.29, 2.32, 50.29], [-0.01, 4.54, 48.33], [-1.28, 2.32, 44.97], [-2.57, 4.55, 43.01], [-0.0, 4.54, 41.06], [-2.54, 4.54, 37.72], [6.37, 2.23, 35.77], [-0.0, 4.54, 33.87], [2.56, 4.54, 59.5], [5.12, 0.11, 57.55], [-0.01, 0.1, 55.6], [5.12, 0.11, 52.24], [2.56, 4.54, 50.29], [-0.01, 0.11, 48.33], [2.56, 4.54, 44.97], [5.12, 0.11, 43.01], [-0.0, 0.11, 41.06], [5.11, 0.08, 37.72], [2.66, 4.55, 35.76], [-0.0, 0.11, 33.77]], "largest_force_eV_per_A": 0.012}, "notes_on_the_results": {"warnings": ["Alone, the slab of GaP has states deep in its gap, as a face that isn't fully reconstructed does. Its bare levels, the dipole and the work may therefore be far from a real surface's, and so may the line-up where the crystals hardly bond.", "The gap is broken only by edges that were corrected afterwards, with no charge allowed to follow.", "The joined cell has rearranged, moving an atom of Ga in GaP by 2.5 Å, and another search could end elsewhere.", "Alone, the slab of GaP has rearranged, moving an atom of Ga by 2.5 Å. Its bare levels are that slab's, and the work is measured against it.", "The comparison with measurements had no search of the whole zone, and took every spin–orbit shift from r²SCAN, so it doesn't test how the edges of PbI₂ are found here."]}, "run_times": ["structure search with the learned potential PET-MAD and D3 (100 atoms): 348 s on 16 vCPUs (AMD EPYC).", "r²SCAN+rVV10 potentials and edges of a bulk crystal in our DFT code, 2 runs (2 to 6 atoms): 3 to 5 s each on 16 vCPUs (AMD EPYC).", "HSE06 band edges of a bulk crystal in our DFT code, 2 runs (2 to 6 atoms): 8 to 16 s each on 16 vCPUs (AMD EPYC, Intel Xeon).", "r²SCAN+rVV10 relaxation of a slab in our DFT code, 5 runs (36 to 100 atoms): 40 to 723 s each on 16 vCPUs (AMD EPYC, Intel Xeon).", "r²SCAN+rVV10 single point of a slab in our DFT code, 5 runs (36 to 100 atoms): 33 to 292 s each on 16 vCPUs (AMD EPYC, Intel Xeon).", "HSE06 band edges of GaP, at listed points and over the zone, in our DFT code (2 atoms): 10 s on 16 vCPUs (AMD EPYC).", "HSE06 band edges of PbI₂, at listed points and over the zone, in our DFT code (6 atoms): 19 s on 16 vCPUs (Intel Xeon).", "HSE06 band edges of PbI₂ over the zone, without and with spin–orbit coupling, each started from r²SCAN, in our DFT code (6 atoms): 486 s on 16 vCPUs (Intel Xeon)."]}